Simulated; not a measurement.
{"reaction": "MoOCl4 + B(OH)(OSiH3)2 → MoO(OB(OSiH3)2)Cl3 + HCl", "site": "B(OH)(OSiH3)2 stands for boron's hydroxyl. The surface is silica.", "what": "Exchange. It breaks Mo–Cl and H–O, and makes Mo–O and H–Cl.", "about": "In area-selective deposition, unwanted growth often starts at a few sites or flaws of the surface that should stay bare. This is one first reaction at such a site, of a precursor, a fragment of one, an inhibitor, a co-reactant or a by-product. The second reactant is a small molecule that stands for one site of a surface, and its other groups only cap the bonds that would go on into the solid. It's free in the gas, so it lacks the solid's stiffness, crowding and neighbouring sites, and a cap that bends round and binds can set a value or a trend. Each molecule is taken as a monomer, though some dimerise, as many of Al's do. The entropies and rates are those of two free molecules, so they don't give a chance of sticking to a surface. The reaction was listed by rule, so the same pair may react faster in another way, and its molecules may never have been made. A complex may be held by a cap, and needn't be the lowest. Formulas show which atoms were joined at the start, and no multiple bonds.", "method": {"program": "PySCF 2.15.1, in Gaussian basis sets with density fitting. Elements beyond Kr have scalar-relativistic core potentials, and lighter ones no relativity.", "search": "The learned potential OrbMol-v2 searched each molecule's shapes, conformers and spins. It sought the path from random guesses with the bonds half made, and by drawing the free molecules together, and followed each saddle down on both sides. Isomers of one complex are taken to interconvert freely.", "structures": "The lowest few forms of each molecule and the lowest path's saddles were relaxed in ωB97X-D3(BJ), in def2-TZVP with def2-SVP on C and H. So were that path's intermediates, and the reactants' complex and the deepest one where the potential binds them by over 34 kJ/mol, in one whole spin. That functional also gave the harmonic vibrations (by finite differences), the dipoles, the Mayer bond orders and the Hirshfeld charges, whose free atoms are spherical, spin-restricted Hartree–Fock ones.", "energies": "Single points on those structures in def2-TZVPD, with no counterpoise correction. ωB97M-V is the main method, and each molecule has the spin that is lowest in it. Open shells are unrestricted, and so is a singlet saddle, pair's complex or molecule with a partly filled d shell, where ωB97X-D3(BJ) finds that lower. Those states were tested for stability only in that functional, from which the others start. The d⁰ molecules of Cr, Ru and Os were tested too, unless a doubt says otherwise, but are taken as open shells only where all four functionals prefer that by 8 kJ/mol or more, since exact exchange favours it. Other singlet molecules are restricted and untested. r²SCAN has no exact exchange, and usually puts barriers too low. Spin–orbit coupling is left out, but for the levels of free O, OH and halogen atoms, which are from separate first-order PBE0 runs in our DFT code.", "thermal_terms": "Ideal gases at 1 bar, of rigid rotors with unscaled harmonic vibrations, each in one conformer. The entropy of modes under about 100 cm⁻¹ is damped by Grimme's formula. All the methods share these terms.", "rates": "Transition-state theory from the free reactants over each saddle, with Eckart's tunnelling. That is in series with their meeting, as hard spheres 5 Å across, and with the products' parting, by detailed balance with such a meeting (or for a single product, with its falling apart at kT/h). They're forward rates, in the limit of high pressure, with any complex in a steady state. An error of 10 kJ/mol changes one eightfold at 300 °C. The shared entropies' error can be tenfold too, and isn't in the spread."}, "known_errors": ["Against measurements on small molecules, ωB97M-V missed three of our five marks. Its reaction enthalpies are off by 7 kJ/mol on average (8%) in 27 cases with no transition metal, which passed, and by 20 (24%) in 14 with one, which missed. Its 16 rates of abstraction are off threefold on average, which passed. Its 12 other rates are off twentyfold, and their changes between like cases by 106%, which missed. The worst are its only two of transition metals: Ti(NMe2)4 with NH3 is ten million times too slow, for no known reason, and Fe(CO)4 with H2, which changes spin, 20,000 times too fast. Its 20 activation energies are off by 7 kJ/mol (42%), which missed. In that order CCSD(T), which lacks that Ti case, is off by 6%, 16%, elevenfold, eightfold and 21%. Four more cases have no calculated rate. Nearly all the rates are of silanes and germanes, and none is of Mo, W, Ru, Rh or Ir, nor of an exchange between centres, a silylation, an addition to an oxo or a transfer of O.", "In 47 random cases with a rate, most of them small, a separate search from other random starts gave one over ten times higher in 1 (2%), by 300,000 times, and over ten times lower in 2.", "DFT refines only the potential's lowest saddle for a stage, unless that fails. ", "No site's model was checked against a measurement on a surface. So a small difference between two sites may be chance."], "molecules": {"MoOCl4": {"spin": "singlet", "reacting_bonds": ["Mo–Cl 2.27 Å, order 1.09"], "charges_e": ["Mo +0.82"], "dipole_D": 0.01, "symmetry_number": 4}, "B(OH)(OSiH3)2": {"spin": "singlet", "reacting_bonds": ["H–O 0.96 Å, order 0.91"], "dipole_D": 0.68, "symmetry_number": 1}, "MoO(OB(OSiH3)2)Cl3": {"spin": "singlet", "reacting_bonds": ["Mo–O 1.88 Å, order 0.95"], "charges_e": ["Mo +0.89"], "dipole_D": 3.47, "symmetry_number": 1}, "HCl": {"spin": "singlet", "reacting_bonds": ["H–Cl 1.28 Å, order 0.99"], "dipole_D": 1.26, "symmetry_number": 1}}, "reaction_enthalpy_at_298_K_kJ_mol": {"ωB97M-V": -14.1, "PW6B95-D3(BJ)": -7.3, "PBE0-D3(BJ)": -3.4, "r²SCAN-D4": -5.9, "range": "10.7 kJ/mol, of values near zero", "signs": "agree"}, "of_which_zero_point_kJ_mol": -12.5, "reaction_entropy_at_298_K_J_mol_K": -28.8, "ωB97M-V_reaction_free_energy_at_1_bar_kJ_mol": {"100 °C": -2.3, "200 °C": 1.9, "300 °C": 6.2, "400 °C": 10.6}, "paths": [{"whole_spin": "singlet", "tries": 212, "path": "The lowest found. A lower one may exist.", "stages": [{"saddle_between": "the reactants' complex and the products' complex, by descents on the potential, whose saddle is like this one", "imaginary_mode_cm-1": "823i", "enthalpy_over_the_free_reactants_at_298_K_kJ_mol": {"ωB97M-V": 23.3, "PW6B95-D3(BJ)": 28.2, "PBE0-D3(BJ)": 22.7, "r²SCAN-D4": 17.4, "range": "10.8 kJ/mol, 47% of their mean size", "signs": "agree"}, "of_which_zero_point_kJ_mol": -11.8, "entropy_at_298_K_J_mol_K": -175.7, "parting": ["Mo–Cl 2.80 Å, order 0.48", "H–O 1.25 Å, order 0.33"], "forming": ["Mo–O 2.04 Å, order 0.55", "H–Cl 1.51 Å, order 0.58"], "charge_on_the_first_reactants_atoms_e": 0.05, "structure_Å": "Mo 0.00 0.00 0.00; Cl 1.07 1.83 -0.80; Cl 1.51 -0.38 1.60; Cl -0.83 -2.12 0.16; Cl 1.71 -1.27 -1.83; O -1.20 0.76 0.79; O -0.70 -0.14 -1.91; H 0.36 -0.71 -2.24; B -1.98 -0.51 -2.32; O -2.16 -1.22 -3.47; Si -1.14 -1.90 -4.59; H -1.93 -2.06 -5.84; H 0.02 -1.01 -4.82; H -0.68 -3.22 -4.10; O -3.02 -0.13 -1.55; Si -4.64 -0.48 -1.75; H -5.13 0.11 -3.01; H -4.83 -1.95 -1.76; H -5.34 0.12 -0.59"}], "lowest_complexes_found": [{"what": "the reactants' complex", "enthalpy_over_the_free_reactants_at_298_K_kJ_mol": {"ωB97M-V": -49.0, "PW6B95-D3(BJ)": -49.0, "PBE0-D3(BJ)": -43.5, "r²SCAN-D4": -43.1, "range": "5.9 kJ/mol, 13% of their mean size", "signs": "agree"}, "entropy_at_298_K_J_mol_K": -167.9, "parting": ["Mo–Cl 2.30 Å, order 1.08", "H–O 0.97 Å, order 0.87"], "forming": ["Mo–O 2.44 Å, order 0.15", "H–Cl 2.84 Å, order 0.00"], "charge_on_the_first_reactants_atoms_e": -0.04}]}], "rates": {"°C": [100, 200, 300, 400], "log10_rate_constant_cm3_per_molecule_and_s": {"ωB97M-V": [-18.8, -18.1, -17.7, -17.3], "PW6B95-D3(BJ)": [-19.5, -18.7, -18.1, -17.7], "PBE0-D3(BJ)": [-18.7, -18.1, -17.6, -17.3], "r²SCAN-D4": [-18.0, -17.5, -17.1, -16.8], "range": [1.5, 1.2, 1.0, 0.9]}, "ωB97M-V_log10_chance_per_collision": [-9.2, -8.6, -8.1, -7.8], "ωB97M-V_limited_at_300_°C_by": "a saddle", "ωB97M-V_tunnelling_factor_at_the_highest_saddle": [1.6, 1.3, 1.2, 1.2]}, "run_times": ["search over shapes, conformers and spins, with the learned potential OrbMol-v2, 4 runs (2 to 17 atoms): 10 to 114 s each on 4 vCPUs (AMD EPYC).", "ωB97X-D3(BJ) relaxations and vibrations, and single points in four functionals, in PySCF, 2 runs (6 to 13 atoms): 326 to 347 s each on 8 vCPUs (AMD EPYC).", "ωB97X-D3(BJ) relaxations and vibrations, and single points in four functionals, in PySCF (17 atoms): 3,337 s on 16 vCPUs (AMD EPYC).", "ωB97X-D3(BJ) relaxations and vibrations, and single points in four functionals, in PySCF (2 atoms): 8 s on 4 vCPUs (AMD EPYC).", "search for a reaction's path, with the learned potential OrbMol-v2, 2 runs (19 atoms): 613 to 654 s each on 16 vCPUs (AMD EPYC).", "ωB97X-D3(BJ) saddle search and vibrations, and single points in four functionals, in PySCF (19 atoms): 1,882 s on 32 vCPUs (AMD EPYC).", "ωB97X-D3(BJ) relaxation of a complex, its vibrations, and single points in four functionals, in PySCF (19 atoms): 2,973 s on 32 vCPUs (Intel Xeon)."]}